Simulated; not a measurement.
{"series": "The cleavage of rock-salt PbS", "what_changes": "the plane", "about": "These values are gathered from the members' own records, and the series may have further members that aren't given here. A pair of members is compared in the methods that have both. The methods disagree on it if two put it in opposite orders, each by more than any stated margin, and it's otherwise too close to tell if one is within that margin. Signs are counted likewise. A percentage is null where the mean size is within the margin. Agreement between methods doesn't show that they're right.", "quantities": [{"quantity": "the lowest relaxed work of separation, in J/m²", "methods_and_checks": ["The work of separation is the energy to part the crystal at a cut, per unit area, and so is the sum of the two new faces' energies. The rigid one moves the two sides apart with no atom relaxed, and the traction is its slope with the opening. r²SCAN relaxed a member in VASP 6.6.1 (a patched build), and any other functional is a single point on its structures, strained to its own lattice but for HSE06 and r²SCAN+rVV10. On the cases calculated so far, the main method missed its check against published measurements, most of them taken from abstracts or at second hand: Griffith's toughness was off by 31% (0.18 MPa√m) at the median of 37 measured planes of brittle crystals, and too low in 25, and the order was right in 92% of the pairs whose measurements differ by over 30%. The plane of lowest toughness was one that is seen to cleave most readily in 36 of 47 crystals."], "members": [{"member": "(1 1 1)", "note": "From either of two starts, a single point for PBEsol's value kept under half the moments of the state that it repeats, so it may be another magnetic state's. The narrow slab's relaxation reaches its held middle, whose bonds changed by up to 10.1% and whose forces reach 1.4 eV/Å. So a thicker slab may give a lower work. The narrow slab relaxed without the dipole correction, though its faces' levels differ by 3.5 eV. With it its ions would move a little, and those levels with them. The cut's two faces differ, and charge or a field can pass between them through so thin a slab. The work may then depend on its thickness. The rigid cut has no gap, as is usual for a polar cut, whose work may be much lower with a stepped cut in a larger cell than was searched. HSE06 ended with another total moment than r²SCAN's, so its value may be another state's.", "r2SCAN": 0.758, "PBEsol": 0.886, "r2SCAN+rVV10": 1.097, "HSE06": 0.598}, {"member": "(1 0 0)", "note": "The clean slab's relaxation reaches its held middle, whose bonds changed by up to 7.5% and whose forces reach 0.4 eV/Å. So a thicker slab may give a lower work.", "r2SCAN": 0.462, "PBEsol": 0.532, "r2SCAN+rVV10": 0.747, "HSE06": 0.342}, {"member": "(1 1 0)", "note": "The narrow slab's relaxation reaches its held middle, whose bonds changed by up to 4.1% and whose forces reach 0.5 eV/Å. So a thicker slab may give a lower work. The wider slab's relaxation reaches its held middle, whose bonds changed by up to 4.6% and whose forces reach 0.3 eV/Å. So a thicker slab may give a lower work.", "r2SCAN": 0.644, "PBEsol": 0.737, "r2SCAN+rVV10": 0.962, "HSE06": 0.494}], "agreement": {"margin": 0.03, "all methods": {"on_each_member's_sign": {"agree": 3, "disagree": 0}, "on_each_pair's_order": {"agree": 3, "disagree": 0}}, "PBEsol against r2SCAN": {"on_each_member's_sign": {"agree": 3, "disagree": 0}, "on_each_pair's_order": {"agree": 3, "disagree": 0}, "mean_difference": 0.097, "mean_absolute_difference_as_percent_of_the_mean_size": 15.6, "mean_absolute_difference_in_changes_between_members_as_percent_of_their_mean_size": 19.6}, "r2SCAN+rVV10 against r2SCAN": {"on_each_member's_sign": {"agree": 3, "disagree": 0}, "on_each_pair's_order": {"agree": 3, "disagree": 0}, "mean_difference": 0.314, "mean_absolute_difference_as_percent_of_the_mean_size": 50.5, "mean_absolute_difference_in_changes_between_members_as_percent_of_their_mean_size": 18.2}, "HSE06 against r2SCAN": {"on_each_member's_sign": {"agree": 3, "disagree": 0}, "on_each_pair's_order": {"agree": 3, "disagree": 0}, "mean_difference": -0.143, "mean_absolute_difference_as_percent_of_the_mean_size": 23.1, "mean_absolute_difference_in_changes_between_members_as_percent_of_their_mean_size": 13.5}}}, {"quantity": "the rigid work of separation, in J/m²", "methods_and_checks": ["The work of separation is the energy to part the crystal at a cut, per unit area, and so is the sum of the two new faces' energies. The rigid one moves the two sides apart with no atom relaxed, and the traction is its slope with the opening. r²SCAN relaxed a member in VASP 6.6.1 (a patched build), and any other functional is a single point on its structures, strained to its own lattice but for HSE06 and r²SCAN+rVV10. On the cases calculated so far, the main method missed its check against published measurements, most of them taken from abstracts or at second hand: Griffith's toughness was off by 31% (0.18 MPa√m) at the median of 37 measured planes of brittle crystals, and too low in 25, and the order was right in 92% of the pairs whose measurements differ by over 30%. The plane of lowest toughness was one that is seen to cleave most readily in 36 of 47 crystals."], "members": [{"member": "(1 1 1)", "note": "From either of two starts, a single point for PBEsol's value kept under half the moments of the state that it repeats, so it may be another magnetic state's. The narrow slab's relaxation reaches its held middle, whose bonds changed by up to 10.1% and whose forces reach 1.4 eV/Å. So a thicker slab may give a lower work. The narrow slab relaxed without the dipole correction, though its faces' levels differ by 3.5 eV. With it its ions would move a little, and those levels with them. The cut's two faces differ, and charge or a field can pass between them through so thin a slab. The work may then depend on its thickness. The rigid cut has no gap, as is usual for a polar cut, whose work may be much lower with a stepped cut in a larger cell than was searched. HSE06 ended with another total moment than r²SCAN's, so its value may be another state's.", "r2SCAN": 3.04, "PBEsol": 2.86, "r2SCAN+rVV10": 3.31}, {"member": "(1 0 0)", "note": "The clean slab's relaxation reaches its held middle, whose bonds changed by up to 7.5% and whose forces reach 0.4 eV/Å. So a thicker slab may give a lower work.", "r2SCAN": 0.641, "PBEsol": 0.648, "r2SCAN+rVV10": 0.919}, {"member": "(1 1 0)", "note": "The narrow slab's relaxation reaches its held middle, whose bonds changed by up to 4.1% and whose forces reach 0.5 eV/Å. So a thicker slab may give a lower work. The wider slab's relaxation reaches its held middle, whose bonds changed by up to 4.6% and whose forces reach 0.3 eV/Å. So a thicker slab may give a lower work.", "r2SCAN": 1.263, "PBEsol": 1.264, "r2SCAN+rVV10": 1.554}], "agreement": {"margin": 0.03, "all methods": {"on_each_member's_sign": {"agree": 3, "disagree": 0}, "on_each_pair's_order": {"agree": 3, "disagree": 0}}, "PBEsol against r2SCAN": {"on_each_member's_sign": {"agree": 3, "disagree": 0}, "on_each_pair's_order": {"agree": 3, "disagree": 0}, "mean_difference": -0.0573, "mean_absolute_difference_as_percent_of_the_mean_size": 3.8, "mean_absolute_difference_in_changes_between_members_as_percent_of_their_mean_size": 7.8}, "r2SCAN+rVV10 against r2SCAN": {"on_each_member's_sign": {"agree": 3, "disagree": 0}, "on_each_pair's_order": {"agree": 3, "disagree": 0}, "mean_difference": 0.28, "mean_absolute_difference_as_percent_of_the_mean_size": 17.0, "mean_absolute_difference_in_changes_between_members_as_percent_of_their_mean_size": 0.9}}}, {"quantity": "the peak of the rigid traction, in GPa", "methods_and_checks": ["The work of separation is the energy to part the crystal at a cut, per unit area, and so is the sum of the two new faces' energies. The rigid one moves the two sides apart with no atom relaxed, and the traction is its slope with the opening. r²SCAN relaxed a member in VASP 6.6.1 (a patched build), and any other functional is a single point on its structures, strained to its own lattice but for HSE06 and r²SCAN+rVV10. On the cases calculated so far, the main method missed its check against published measurements, most of them taken from abstracts or at second hand: Griffith's toughness was off by 31% (0.18 MPa√m) at the median of 37 measured planes of brittle crystals, and too low in 25, and the order was right in 92% of the pairs whose measurements differ by over 30%. The plane of lowest toughness was one that is seen to cleave most readily in 36 of 47 crystals."], "members": [{"member": "(1 1 1)", "note": "From either of two starts, a single point for PBEsol's value kept under half the moments of the state that it repeats, so it may be another magnetic state's. The narrow slab's relaxation reaches its held middle, whose bonds changed by up to 10.1% and whose forces reach 1.4 eV/Å. So a thicker slab may give a lower work. The narrow slab relaxed without the dipole correction, though its faces' levels differ by 3.5 eV. With it its ions would move a little, and those levels with them. The cut's two faces differ, and charge or a field can pass between them through so thin a slab. The work may then depend on its thickness. The rigid cut has no gap, as is usual for a polar cut, whose work may be much lower with a stepped cut in a larger cell than was searched. HSE06 ended with another total moment than r²SCAN's, so its value may be another state's.", "r2SCAN": 16.1, "PBEsol": 15.5, "r2SCAN+rVV10": 16.7}, {"member": "(1 0 0)", "note": "The clean slab's relaxation reaches its held middle, whose bonds changed by up to 7.5% and whose forces reach 0.4 eV/Å. So a thicker slab may give a lower work.", "r2SCAN": 4.69, "PBEsol": 5.25, "r2SCAN+rVV10": 5.63}, {"member": "(1 1 0)", "note": "The narrow slab's relaxation reaches its held middle, whose bonds changed by up to 4.1% and whose forces reach 0.5 eV/Å. So a thicker slab may give a lower work. The wider slab's relaxation reaches its held middle, whose bonds changed by up to 4.6% and whose forces reach 0.3 eV/Å. So a thicker slab may give a lower work.", "r2SCAN": 7.48, "PBEsol": 7.99, "r2SCAN+rVV10": 8.34}], "agreement": {"margin": 0.3, "all methods": {"on_each_member's_sign": {"agree": 3, "disagree": 0}, "on_each_pair's_order": {"agree": 3, "disagree": 0}}, "PBEsol against r2SCAN": {"on_each_member's_sign": {"agree": 3, "disagree": 0}, "on_each_pair's_order": {"agree": 3, "disagree": 0}, "mean_difference": 0.157, "mean_absolute_difference_as_percent_of_the_mean_size": 5.9, "mean_absolute_difference_in_changes_between_members_as_percent_of_their_mean_size": 10.2}, "r2SCAN+rVV10 against r2SCAN": {"on_each_member's_sign": {"agree": 3, "disagree": 0}, "on_each_pair's_order": {"agree": 3, "disagree": 0}, "mean_difference": 0.8, "mean_absolute_difference_as_percent_of_the_mean_size": 8.5, "mean_absolute_difference_in_changes_between_members_as_percent_of_their_mean_size": 3.0}}}, {"quantity": "Griffith's toughness at its least, in MPa√m", "methods_and_checks": ["The work of separation is the energy to part the crystal at a cut, per unit area, and so is the sum of the two new faces' energies. The rigid one moves the two sides apart with no atom relaxed, and the traction is its slope with the opening. r²SCAN relaxed a member in VASP 6.6.1 (a patched build), and any other functional is a single point on its structures, strained to its own lattice but for HSE06 and r²SCAN+rVV10. On the cases calculated so far, the main method missed its check against published measurements, most of them taken from abstracts or at second hand: Griffith's toughness was off by 31% (0.18 MPa√m) at the median of 37 measured planes of brittle crystals, and too low in 25, and the order was right in 92% of the pairs whose measurements differ by over 30%. The plane of lowest toughness was one that is seen to cleave most readily in 36 of 47 crystals."], "members": [{"member": "(1 1 1)", "note": "From either of two starts, a single point for PBEsol's value kept under half the moments of the state that it repeats, so it may be another magnetic state's. The narrow slab's relaxation reaches its held middle, whose bonds changed by up to 10.1% and whose forces reach 1.4 eV/Å. So a thicker slab may give a lower work. The narrow slab relaxed without the dipole correction, though its faces' levels differ by 3.5 eV. With it its ions would move a little, and those levels with them. The cut's two faces differ, and charge or a field can pass between them through so thin a slab. The work may then depend on its thickness. The rigid cut has no gap, as is usual for a polar cut, whose work may be much lower with a stepped cut in a larger cell than was searched. HSE06 ended with another total moment than r²SCAN's, so its value may be another state's.", "r2SCAN": 0.247}, {"member": "(1 0 0)", "note": "The clean slab's relaxation reaches its held middle, whose bonds changed by up to 7.5% and whose forces reach 0.4 eV/Å. So a thicker slab may give a lower work.", "r2SCAN": 0.206}, {"member": "(1 1 0)", "note": "The narrow slab's relaxation reaches its held middle, whose bonds changed by up to 4.1% and whose forces reach 0.5 eV/Å. So a thicker slab may give a lower work. The wider slab's relaxation reaches its held middle, whose bonds changed by up to 4.6% and whose forces reach 0.3 eV/Å. So a thicker slab may give a lower work.", "r2SCAN": 0.224}]}]}